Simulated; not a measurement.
{"material": "P6₃/mmc NiSb(10-10) on Pnna GeAsSe(001)", "family": "metals on semiconductors and insulators", "design": {"substrate": "GeAsSe", "film": "NiSb", "fit": 1}, "method": "One abrupt interface between two stoichiometric slabs in vacuum, at 0 K, with the film strained to the substrate. Indices are on the axes of each space group's standard setting. Each crystal was relaxed beforehand in r²SCAN+rVV10 in VASP. The learned potential PET-MAD ranked its faces and endings, and with D3 chose the arrangement, and but for magnetic metals and some other magnets set the film's thinning and inner displacements and each slab's far face, which DFT holds as they are. r²SCAN+rVV10 in our DFT code (PAW, 480 eV, dipole correction) relaxed up to 6 Å on each side of the interface, and the same atoms of each slab alone, for up to three pairs of endings. The values are those of the pair with the highest work of separation less the cost of its two cuts, which is the potential's less what the bare slabs gain in DFT. Band edges are those of the unstrained bulk crystals in HSE06, plus any spin–orbit shift from r²SCAN in VASP, lined up by the atoms' potentials in each slab's middle, and followed to the interface along any field there.", "check_against_measurements": {"summary": "The barriers were compared with published measurements on 249 pairs, whatever face was measured and with a pair's two barriers related by its measured gap, and were 0.45 eV off for electrons and 0.53 for holes (root mean square), with the largest misses on wide gaps. Their differences between two substrates under one metal beat predicting none, though for electrons only narrowly without the gaps of over 5 eV, but those between two metals on one substrate didn't: they were 0.44 eV off against 0.38, though 70% of those measured at 0.2 eV or more had the right sign. The works were compared with those of 62 pairs, mostly from liquid drops on ceramics or glass and then raised by 28% (the median by which the solid metals' calculated surface energies exceed their liquids' measured surface tensions), and were 0.76 J/m² too high on average, most of all on nitrides, SiC and diamond, and their differences were worse than predicting none (1.04 against 0.54 J/m²). The dipole is unchecked. Where two metals' barriers were calculated to differ by 0.65 eV or more, the measured difference was typically a third of that, so a ranking of metals is the calculation's, and may not hold in real contacts. The 25 electron barriers that were calculated at 0.6 eV or less, with 1.5 eV or more for holes, were 0.5 eV too low on average. About a fifth of the library was added after this comparison: most of its magnets, ordered alloys and semimetals, every crystal of over 24 atoms, and those with Pr, Nd or a noble gas. Eleven electron barriers with those metals, seven of them Cr's, were then 0.77 eV off, or 0.43 without Cr on BN, which was 2.2 eV too low. Three more were stopped unfinished.", "properties": {"electron barrier": {"bar": "missed, with an error in a change of substrate of 0.63 eV, against a bar of 0.40 and 1.31 for predicting no change", "least_change_taken_as_resolved": "0.65 eV"}, "hole barrier": {"bar": "missed, with an error in a change of substrate of 0.80 eV, against a bar of 0.40 and 1.71 for predicting no change", "least_change_taken_as_resolved": "0.8 eV"}}, "failed": {"a barrier's change between two metals on one substrate": "an error of 0.44 eV, against a bar of 0.40 and 0.38 for predicting no change", "work of separation": "an error in a change of 1.04 J/m², against a bar of 0.45 and 0.54 for predicting no change"}}, "known_limit": "Against measurements of liquid metals on crystals with a gap, this method's works of separation did worse than predicting no change. They are those of ideal, clean faces, and can be many times the measured ones, above all on diamond, SiC and nitrides.", "warnings": ["Nothing tests how far the two crystals would react in time, or whether this interface could be grown. Other faces, endings or oxygen contents can give very different values."], "substrate": {"formula": "GeAsSe", "space_group": "Pnna", "lattice_lengths_A": [5.091, 10.189, 11.843], "face": "(001)", "cells_in_the_ending": 1, "outer_planes_before_relaxing": "As₂Se₂, Ge₃ at 1.6 Å, Ge at 1.8 Å", "on_the_relaxed_bare_face": "each element's outermost atom lies at a depth of 0.0 Å for Se, 0.3 Å for As and 1.5 Å for Ge", "hse06_gap_eV": 2.28, "r2scan_rvv10_gap_without_spin_orbit_coupling_eV": 1.83, "spin_orbit_coupling_included": true, "bare_ionisation_energy_eV": 6.04, "bare_electron_affinity_eV": 3.76}, "film": {"formula": "NiSb", "space_group": "P6_3/mmc", "lattice_lengths_A": [3.915, 3.915, 5.102], "face": "(10-10)", "cells_in_the_ending": 1, "outer_planes_before_relaxing": "Sb, Ni₂ at 1.1 Å, Sb at 2.3 Å", "on_the_relaxed_bare_face": "each element's outermost atom lies at a depth of 0.0 Å for Sb and 1.1 Å for Ni", "note": "The lattice lengths are the unstrained crystal's, and the bare levels the strained film's.", "bare_work_function_eV": 4.74}, "fit": "5 cells of NiSb(10-10) on 2 of GeAsSe(001), with [0001] along [100], in 103.7 Å² and 176 atoms; the film is strained by +4.1% and −0.2% in the plane and −1.4% along its normal", "values": {"electron_barrier_eV": 0.85, "hole_barrier_eV": 1.43, "work_of_separation_J_per_m2": 0.28, "shortest_distance_across_A": 3.3, "interface_dipole_eV": 0.13}, "standard_errors": {}, "definitions": {"electron_barrier_eV": "The substrate's conduction edge less the Fermi level.", "hole_barrier_eV": "The Fermi level less the substrate's valence edge.", "work_of_separation_J_per_m2": "The energy to part the interface into two relaxed slabs, with the film still strained.", "shortest_distance_across_A": "The shortest distance between an atom of the substrate and one of the film.", "interface_dipole_eV": "How far joining raises the film's levels against the substrate's, from where a common vacuum level puts them."}, "search": ["the learned potential PET-MAD, with D3's dispersion, relaxed 32 placings, and has a work of separation of 0.33 J/m² for this one", "GeAsSe ends, before relaxing and in one cell of its face, in As₂Se₂, Ge₃ at 1.6 Å, Ge at 1.8 Å", "NiSb ends, before relaxing and in one cell of its face, in Sb, Ni₂ at 1.1 Å, Sb at 2.3 Å"], "other_endings": [], "bonding": "shortest distance across 3.30 Å (Sb–As, the film's atom first); contacts within 1.17 times their covalent radii and 0.7 Å of both atoms' shortest: none", "structure": {"cell_A": [[5.091, 0.0, 0.0], [0.0, 20.378, 0.0], [0.0, 0.0, 50.4]], "symbols": "Se Se As As Ge Ge Ge Ge As As Se Se Se Se As As Ge Ge Ge Ge As As Se Se Se Se As As Ge Ge Ge Ge As As Se Se Se Se As As Ge Ge Ge Ge As As Se Se Se Se As As Ge Ge Ge Ge As As Se Se Se Se As As Ge Ge Ge Ge As As Se Se Se Se As As Ge Ge Ge Ge As As Se Se Se Se As As Ge Ge Ge Ge As As Se Se Sb Ni Ni Sb Sb Ni Ni Sb Sb Ni Ni Sb Sb Ni Ni Sb Sb Ni Ni Sb Sb Ni Ni Sb Sb Ni Ni Sb Sb Ni Ni Sb Sb Ni Ni Sb Sb Ni Ni Sb Sb Ni Ni Sb Sb Ni Ni Sb Sb Ni Ni Sb Sb Ni Ni Sb Sb Ni Ni Sb Sb Ni Ni Sb Sb Ni Ni Sb Sb Ni Ni Sb Sb Ni Ni Sb Sb Ni Ni Sb", "substrate_atoms": 96, "positions_from_the_learned_potential_A": [[4.74, 1.58, 7.28], [2.9, 8.61, 7.28], [0.4, 5.96, 7.55], [2.15, 4.23, 7.55], [3.82, 20.38, 8.76], [1.52, 7.64, 8.95], [1.03, 2.56, 8.95], [3.82, 5.1, 9.16], [0.41, 9.31, 10.36], [2.15, 0.88, 10.35], [4.72, 3.49, 10.63], [2.92, 6.7, 10.63], [0.36, 6.69, 13.26], [2.18, 3.5, 13.26], [4.69, 0.87, 13.49], [2.95, 9.32, 13.49], [1.27, 5.09, 14.74], [3.6, 2.55, 14.92], [4.04, 7.64, 14.92], [1.27, 0.0, 15.09], [4.69, 4.22, 16.34], [2.95, 5.97, 16.34], [0.36, 8.6, 16.58], [2.18, 1.59, 16.58], [4.73, 1.59, 19.18], [2.91, 8.6, 19.18], [0.4, 5.97, 19.41], [2.15, 4.22, 19.41], [3.82, 0.0, 20.66], [1.5, 7.64, 20.84], [1.05, 2.55, 20.84], [3.82, 5.09, 21.01], [0.4, 9.32, 22.26], [2.15, 0.87, 22.26], [4.73, 3.5, 22.5], [2.91, 6.69, 22.5], [0.37, 6.67, 25.1], [2.2, 3.47, 25.15], [4.69, 0.86, 25.46], [2.95, 9.27, 25.32], [1.29, 5.1, 26.59], [3.57, 2.54, 26.86], [4.05, 7.63, 26.76], [1.27, 20.36, 27.04], [4.7, 4.25, 28.21], [2.94, 5.99, 28.21], [0.4, 8.59, 28.42], [2.14, 1.6, 28.54], [4.74, 11.77, 7.28], [2.9, 18.8, 7.28], [0.4, 16.15, 7.55], [2.15, 14.42, 7.55], [3.82, 10.19, 8.76], [1.52, 17.83, 8.95], [1.03, 12.75, 8.95], [3.82, 15.28, 9.16], [0.41, 19.5, 10.36], [2.15, 11.07, 10.35], [4.72, 13.68, 10.63], [2.92, 16.89, 10.63], [0.36, 16.88, 13.26], [2.18, 13.69, 13.26], [4.69, 11.06, 13.49], [2.95, 19.51, 13.49], [1.27, 15.28, 14.74], [3.6, 12.74, 14.92], [4.04, 17.83, 14.92], [1.27, 10.19, 15.09], [4.69, 14.41, 16.34], [2.95, 16.16, 16.34], [0.36, 18.79, 16.58], [2.18, 11.78, 16.58], [4.73, 11.78, 19.18], [2.91, 18.79, 19.18], [0.4, 16.16, 19.41], [2.15, 14.41, 19.41], [3.82, 10.19, 20.66], [1.5, 17.83, 20.84], [1.05, 12.74, 20.84], [3.82, 15.28, 21.01], [0.4, 19.51, 22.26], [2.15, 11.06, 22.26], [4.73, 13.69, 22.5], [2.91, 16.88, 22.5], [0.36, 16.88, 25.13], [2.17, 13.67, 25.06], [4.67, 11.04, 25.3], [2.95, 19.5, 25.45], [1.25, 15.24, 26.57], [3.57, 12.71, 26.73], [4.06, 17.8, 26.83], [1.26, 10.16, 26.87], [4.69, 14.34, 28.18], [2.94, 16.08, 28.18], [0.41, 18.72, 28.52], [2.11, 11.78, 28.38], [1.21, 10.04, 43.12], [5.05, 12.07, 42.03], [2.45, 12.08, 42.03], [3.75, 14.11, 41.17], [1.2, 12.08, 39.83], [5.01, 14.11, 38.81], [2.49, 14.12, 38.81], [3.75, 12.08, 37.74], [1.2, 10.04, 36.57], [5.04, 12.07, 35.49], [2.47, 12.08, 35.49], [3.76, 14.12, 34.48], [1.23, 12.08, 33.13], [5.0, 10.04, 32.26], [2.51, 10.04, 32.26], [3.81, 12.08, 31.18], [1.21, 14.11, 43.12], [5.05, 16.15, 42.03], [2.45, 16.15, 42.03], [3.75, 18.19, 41.17], [1.2, 16.15, 39.83], [5.01, 18.19, 38.81], [2.49, 18.19, 38.81], [3.75, 16.15, 37.74], [1.2, 14.12, 36.57], [5.04, 16.16, 35.49], [2.47, 16.15, 35.5], [3.75, 18.19, 34.48], [1.24, 16.15, 33.15], [5.03, 14.12, 32.28], [2.53, 14.11, 32.25], [3.79, 16.17, 31.22], [1.21, 18.19, 43.12], [5.05, 20.22, 42.03], [2.45, 20.23, 42.03], [3.75, 1.89, 41.17], [1.2, 20.23, 39.83], [5.01, 1.89, 38.81], [2.49, 1.89, 38.81], [3.75, 20.23, 37.74], [1.2, 18.19, 36.57], [5.03, 20.23, 35.5], [2.47, 20.23, 35.5], [3.75, 1.89, 34.48], [1.2, 20.23, 33.15], [5.01, 18.2, 32.29], [2.52, 18.2, 32.26], [3.75, 20.23, 31.19], [1.21, 1.89, 43.12], [5.05, 3.92, 42.03], [2.45, 3.93, 42.03], [3.75, 5.96, 41.17], [1.2, 3.93, 39.83], [5.01, 5.96, 38.81], [2.49, 5.97, 38.81], [3.75, 3.93, 37.74], [1.2, 1.89, 36.57], [5.03, 3.93, 35.49], [2.46, 3.93, 35.49], [3.74, 5.97, 34.48], [1.17, 3.93, 33.15], [4.98, 1.88, 32.26], [2.48, 1.89, 32.29], [3.71, 3.92, 31.21], [1.21, 5.96, 43.12], [5.05, 8.0, 42.03], [2.45, 8.0, 42.03], [3.75, 10.04, 41.17], [1.2, 8.0, 39.83], [5.01, 10.04, 38.81], [2.49, 10.04, 38.81], [3.75, 8.0, 37.74], [1.2, 5.96, 36.57], [5.03, 8.0, 35.49], [2.46, 8.01, 35.49], [3.75, 10.04, 34.47], [1.19, 8.0, 33.13], [4.97, 5.97, 32.26], [2.47, 5.96, 32.28], [3.71, 8.0, 31.18]], "relaxed_positions_A": [[4.74, 1.58, 7.28], [2.9, 8.61, 7.28], [0.4, 5.96, 7.55], [2.15, 4.23, 7.55], [3.82, 20.38, 8.76], [1.52, 7.64, 8.95], [1.03, 2.56, 8.95], [3.82, 5.1, 9.16], [0.41, 9.31, 10.36], [2.15, 0.88, 10.35], [4.72, 3.49, 10.63], [2.92, 6.7, 10.63], [0.36, 6.69, 13.26], [2.18, 3.5, 13.26], [4.69, 0.87, 13.49], [2.95, 9.32, 13.49], [1.27, 5.09, 14.74], [3.6, 2.55, 14.92], [4.04, 7.64, 14.92], [1.27, 0.0, 15.09], [4.69, 4.22, 16.34], [2.95, 5.97, 16.34], [0.36, 8.6, 16.58], [2.18, 1.59, 16.58], [4.73, 1.59, 19.18], [2.91, 8.6, 19.18], [0.4, 5.97, 19.41], [2.15, 4.22, 19.41], [3.82, 0.0, 20.66], [1.5, 7.64, 20.84], [1.05, 2.55, 20.84], [3.82, 5.09, 21.01], [0.4, 9.32, 22.26], [2.15, 0.87, 22.26], [4.73, 3.5, 22.5], [2.91, 6.69, 22.5], [0.37, 6.71, 25.03], [2.2, 3.46, 25.08], [4.69, 0.86, 25.42], [2.94, 9.28, 25.27], [1.28, 5.1, 26.5], [3.57, 2.55, 26.8], [4.04, 7.63, 26.72], [1.27, 20.36, 27.02], [4.71, 4.27, 28.15], [2.93, 5.98, 28.14], [0.37, 8.61, 28.37], [2.13, 1.64, 28.48], [4.74, 11.77, 7.28], [2.9, 18.8, 7.28], [0.4, 16.15, 7.55], [2.15, 14.42, 7.55], [3.82, 10.19, 8.76], [1.52, 17.83, 8.95], [1.03, 12.75, 8.95], [3.82, 15.28, 9.16], [0.41, 19.5, 10.36], [2.15, 11.07, 10.35], [4.72, 13.68, 10.63], [2.92, 16.89, 10.63], [0.36, 16.88, 13.26], [2.18, 13.69, 13.26], [4.69, 11.06, 13.49], [2.95, 19.51, 13.49], [1.27, 15.28, 14.74], [3.6, 12.74, 14.92], [4.04, 17.83, 14.92], [1.27, 10.19, 15.09], [4.69, 14.41, 16.34], [2.95, 16.16, 16.34], [0.36, 18.79, 16.58], [2.18, 11.78, 16.58], [4.73, 11.78, 19.18], [2.91, 18.79, 19.18], [0.4, 16.16, 19.41], [2.15, 14.41, 19.41], [3.82, 10.19, 20.66], [1.5, 17.83, 20.84], [1.05, 12.74, 20.84], [3.82, 15.28, 21.01], [0.4, 19.51, 22.26], [2.15, 11.06, 22.26], [4.73, 13.69, 22.5], [2.91, 16.88, 22.5], [0.34, 16.89, 25.06], [2.16, 13.65, 25.0], [4.66, 11.04, 25.26], [2.94, 19.51, 25.41], [1.25, 15.25, 26.48], [3.57, 12.72, 26.68], [4.05, 17.8, 26.78], [1.25, 10.17, 26.83], [4.69, 14.36, 28.1], [2.91, 16.08, 28.11], [0.41, 18.69, 28.47], [2.12, 11.77, 28.33], [1.21, 10.04, 43.19], [5.05, 12.07, 42.1], [2.45, 12.08, 42.1], [3.76, 14.11, 41.25], [1.21, 12.08, 39.9], [5.02, 14.11, 38.89], [2.49, 14.12, 38.89], [3.75, 12.08, 37.81], [1.21, 10.04, 36.64], [5.04, 12.07, 35.57], [2.47, 12.08, 35.56], [3.76, 14.11, 34.55], [1.24, 12.08, 33.19], [5.0, 10.04, 32.33], [2.52, 10.04, 32.33], [3.82, 12.09, 31.25], [1.21, 14.11, 43.19], [5.05, 16.15, 42.1], [2.45, 16.15, 42.1], [3.76, 18.19, 41.25], [1.21, 16.15, 39.9], [5.02, 18.19, 38.89], [2.49, 18.19, 38.89], [3.75, 16.15, 37.81], [1.21, 14.12, 36.64], [5.04, 16.15, 35.57], [2.48, 16.15, 35.56], [3.76, 18.19, 34.55], [1.24, 16.15, 33.21], [5.03, 14.12, 32.36], [2.54, 14.12, 32.33], [3.81, 16.17, 31.29], [1.21, 18.19, 43.19], [5.05, 20.22, 42.1], [2.45, 20.23, 42.1], [3.76, 1.89, 41.25], [1.21, 20.23, 39.9], [5.02, 1.89, 38.89], [2.49, 1.89, 38.89], [3.75, 20.23, 37.81], [1.21, 18.19, 36.64], [5.04, 20.23, 35.57], [2.47, 20.23, 35.57], [3.75, 1.89, 34.55], [1.2, 20.23, 33.21], [5.02, 18.2, 32.36], [2.52, 18.19, 32.34], [3.74, 20.23, 31.26], [1.21, 1.89, 43.19], [5.05, 3.92, 42.1], [2.45, 3.92, 42.1], [3.76, 5.96, 41.25], [1.21, 3.93, 39.9], [5.02, 5.96, 38.89], [2.49, 5.96, 38.89], [3.75, 3.93, 37.81], [1.21, 1.89, 36.64], [5.03, 3.93, 35.56], [2.46, 3.93, 35.57], [3.75, 5.97, 34.54], [1.17, 3.93, 33.21], [4.98, 1.88, 32.33], [2.48, 1.88, 32.36], [3.7, 3.91, 31.27], [1.21, 5.96, 43.19], [5.05, 8.0, 42.1], [2.45, 8.0, 42.1], [3.76, 10.04, 41.25], [1.21, 8.0, 39.9], [5.02, 10.04, 38.89], [2.49, 10.04, 38.89], [3.75, 8.0, 37.81], [1.21, 5.96, 36.64], [5.03, 8.0, 35.56], [2.47, 8.01, 35.56], [3.76, 10.04, 34.54], [1.19, 8.0, 33.19], [4.97, 5.96, 32.33], [2.48, 5.96, 32.35], [3.71, 7.99, 31.25]], "largest_force_eV_per_A": 0.022}, "run_times": ["structure search with the learned potential PET-MAD and D3 (176 atoms): 336 s on 16 vCPUs (Intel Xeon).", "r²SCAN+rVV10 potentials and edges of a bulk crystal in our DFT code (24 atoms): 32 s on 16 vCPUs (Intel Xeon).", "HSE06 band edges of a bulk crystal in our DFT code (24 atoms): 33 s on 60 vCPUs (Intel Xeon).", "r²SCAN+rVV10 relaxation of a slab in our DFT code, 3 runs (80 to 176 atoms): 87 to 2,010 s each on 16 vCPUs (AMD EPYC, Intel Xeon).", "r²SCAN+rVV10 single point of a slab in our DFT code (176 atoms): 490 s on 60 vCPUs (Intel Xeon).", "r²SCAN+rVV10 single point of a slab in our DFT code, 2 runs (80 to 96 atoms): 114 to 459 s each on 16 vCPUs (Intel Xeon)."]}